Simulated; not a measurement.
{"solid": "ZrB2", "about": "A crystal that was calculated as a possible film or rival in conductors' atomic layer deposition. It may be unstable, or no solid at these temperatures. It was relaxed from a database's structure, with no shaking. No other forms were searched, so this needn't be the lowest or the usual one.", "method": "Plane-wave PAW DFT, with no Hubbard U or spin–orbit coupling. rev-vdW-DF2 made the structures, and the other functionals are single points on those. Each energy had a search for lower electronic states, and is extrapolated to no smearing. optB88-vdW is close kin to rev-vdW-DF2, so their agreement shows little, and RPBE has no dispersion, which leaves layered and molecular crystals strained or unbound. Every functional's thermal terms come from rev-vdW-DF2's harmonic phonons (by phonopy), at a fixed volume, with no electronic, magnetic or configurational entropy. Melting, sublimation and other changes of phase are ignored.", "lab_check": "This sort of solid hasn't been checked against measurements here.", "formation_in_eV_an_atom": {"from": "solid Zr and α-boron", "static_energy": {"rev-vdW-DF2": -1.043, "r²SCAN+rVV10": -1.09, "optB88-vdW": -1.007, "RPBE": -0.999}, "agreement_on_that": "The methods agree on the sign, and range over 0.09 eV an atom, or 9% of their mean.", "enthalpy_at_298_K": {"rev-vdW-DF2": -1.052, "r²SCAN+rVV10": -1.098, "optB88-vdW": -1.015, "RPBE": -1.007}, "free_energy_at_200_°C": {"rev-vdW-DF2": -1.029, "r²SCAN+rVV10": -1.075, "optB88-vdW": -0.992, "RPBE": -0.984}, "free_energy_at_300_°C": {"rev-vdW-DF2": -1.024, "r²SCAN+rVV10": -1.071, "optB88-vdW": -0.988, "RPBE": -0.98}, "free_energy_at_400_°C": {"rev-vdW-DF2": -1.02, "r²SCAN+rVV10": -1.066, "optB88-vdW": -0.983, "RPBE": -0.976}}, "in_rev-vdW-DF2": {"space_group": "P6/mmm (191)", "volume_in_Å³_an_atom": 10.22, "shortest_distances_in_Å": {"B–B": 1.826, "B–Zr": 2.543, "Zr–Zr": 3.164}, "structure": {"cell": {"a_Å": 3.164, "b_Å": 3.164, "c_Å": 3.538, "alpha": 90.0, "beta": 90.0, "gamma": 120.0}, "fractional_positions": "Zr 0.0000 0.0000 0.0000; B 0.3333 0.6667 0.5000; B 0.6667 0.3333 0.5000"}, "phonons": {"atoms_in_the_supercell": 48, "highest_in_cm⁻¹_with_no_LO–TO_splitting": 781, "zero_point_energy_in_eV_an_atom": 0.09, "entropy_at_298_K_in_J/K_a_mole_of_formula_units": 36.2}}, "run_times": ["rev-vdW-DF2 relaxation of a crystal (3 atoms): 6 s on 16 vCPUs (AMD EPYC).", "rev-vdW-DF2 single point, with a search for lower electronic states (3 atoms): 30 s on 16 vCPUs (Intel Xeon).", "r²SCAN+rVV10 single point, with a search for lower electronic states (3 atoms): 7 s on 16 vCPUs (AMD EPYC).", "optB88-vdW single point, with a search for lower electronic states (3 atoms): 10 s on 16 vCPUs (AMD EPYC).", "RPBE single point, with a search for lower electronic states (3 atoms): 9 s on 16 vCPUs (AMD EPYC).", "rev-vdW-DF2 forces for phonopy's finite displacements, in the DFT code (48 atoms): 37 s on 16 vCPUs (Intel Xeon)."]}